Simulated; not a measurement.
{"formula": "K4ZrS4", "space_group": "P-1", "property": "band gap", "method": {"name": "HSE06, without phonons or spin–orbit coupling, but for the values that name the coupling", "program": "dft", "known_error": "In our tests on crystals other than halides to which it gave 4 to 6 eV, HSE06 missed 14 measured band gaps by 0.4 eV on average, nearly always too narrow, and 28 edges of absorption by as much, either way."}, "notes": ["HSE06's band edges were sought on its k-mesh, at points where the ground state's bands lie at or near their edges, and where its own levels pointed to a narrower gap. So a place that symmetry doesn't fix is usually taken from those bands, and is only rough.", "Coordinates of k are in the reciprocal axes of the conventional cell."], "structure": {"cell": {"a": 7.565, "b": 7.922, "c": 10.629, "alpha": 74.18, "beta": 82.53, "gamma": 68.98}, "sites": [["K", "2i", 0.2114, 0.5072, 0.0612], ["K", "2i", 0.2154, 0.2214, 0.4429], ["K", "2i", 0.2812, 0.0389, 0.8604], ["K", "2i", 0.2725, 0.5481, 0.6534], ["Zr", "2i", 0.2377, 0.8471, 0.2548], ["S", "2i", 0.0423, 0.17, 0.1707], ["S", "2i", 0.0422, 0.6527, 0.3189], ["S", "2i", 0.4225, 0.8156, 0.4314], ["S", "2i", 0.4714, 0.7214, 0.0977]], "relaxed_in": "r²SCAN+rVV10", "starting_structure": "a guess, made by putting other elements into another crystal's structure, and relaxing or resizing it with learned potentials"}, "values": {"band_gap_eV": 4.13, "gap_type": "indirect", "valence_top_at": "near k = (−0.44, 0.14, 0.24)", "conduction_bottom_at": "Γ", "least_direct_gap_eV": 4.19, "least_direct_gap_at": "Γ", "band_gap_with_spin_orbit_eV": 4.12}, "ground_state": {"method": "r²SCAN+rVV10", "program": "dft", "energy_above_hull_meV_per_atom": 0, "band_gap_eV": 3.51, "magnetic_order": "none"}, "notes_on_the_results": {"notes": ["The gap with spin–orbit coupling is HSE06's, less the 0.01 eV that the coupling takes from the gap in r²SCAN on this structure."]}, "run_times": {"this_property": ["HSE06 single point with band energies (18 atoms, 12 k-points, bands at 7 k-points): 24 s on 16 vCPUs (Intel Xeon).", "r²SCAN single point (18 atoms, 18 k-points): 15 s on 4 vCPUs (Intel Xeon).", "r²SCAN single point (18 atoms, 75 k-points): 27 s on 16 vCPUs (Intel Xeon).", "r²SCAN single point with band energies, 3 runs (18 atoms, 18 k-points): from 6 s (bands at 45 k-points) to 29 s (bands at 107 k-points) on 16 vCPUs, summing to 50 s.", "r²SCAN+SOC single point with band energies (18 atoms, 18 k-points, with a search for the band edges over many further k-points): 49 s on 16 vCPUs (Intel Xeon).", "Together these used 41 vCPU-minutes.", "Of these, the runs added for a study of the band edges with spin–orbit coupling (methods run: r²SCAN, r²SCAN+SOC) used 35 vCPU-minutes.", "A calculation may also rest on runs that weren't added for it."]}}